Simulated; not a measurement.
{"formula": "Ba3PdGa2", "space_group": "C2/c", "property": "orbital make-up of the electronic states", "method": {"name": "r²SCAN, with Löwdin's projections of the states", "program": "our DFT code", "known_error": "In our tests on 61 crystals, our DFT code and VASP agreed within 0.05 eV on a centre and 1 point on a share nine times in ten, but another choice of orbitals often changes a share by 10 to 60% of itself, and typically moves a centre by 0.1 eV, or by 0.3 for an early metal's d and 0.7 for a metal's p."}, "notes": ["Our DFT code projects the states on free atoms' orbitals, made orthogonal by Löwdin's method, and our own script averages over energy, so counts and shares are approximate.", "A shell's centre is the mean energy of the middle 80% of its filled states, over all its element's atoms, and its marks are the means around their 10% and 90% points. Its count includes its share of the bonds, so a formally empty shell has one too.", "Energies are from the Fermi level, and states are counted down to −12 eV, or −17 for Ba 5p, Ga 4s and Ga 4p. A shell may have gaps between its marks, so its centre is a mean and needn't be a level. Weight in a distant band can pull a mark far out, and the centre too.", "Densities of states are of both spins, and are converged to about 5%, except beside narrow peaks and in dips. Those at the Fermi level are averaged over about 0.1 eV, so beside a steep edge they take in its tail.", "The rest of the states lies in shells that aren't named, such as most elements' outer s, or in no orbital, as between the atoms. Most metals' empty p shells aren't projected on, so their neighbours' counts and shares take in part of that weight.", "The empty d shell of Ba is projected on for the shares, and not for the counts.", "The d shell of Ba is wide enough to take in part of the neighbours' states, so its weight at the Fermi level can be too high.", "These states are calculated without spin–orbit coupling, which would split Ba 5p."], "structure": {"cell": {"a": 10.732, "b": 11.032, "c": 7.062, "beta": 104.57}, "sites": [["Ba", "4e", 0, 0.0896, 0.25], ["Ba", "8f", 0.1589, 0.3932, 0.0604], ["Pd", "4e", 0, 0.7911, 0.25], ["Ga", "8f", 0.1692, 0.2891, 0.584]], "relaxed_in": "r²SCAN", "starting_structure": "a guess, made by putting other elements into another crystal's structure, and relaxing or resizing it with learned potentials"}, "values": {"filled_shells": {"Ba 5p": {"electrons_per_atom": 6.0, "centre_eV": -14.21, "lower_mark_eV": -14.6, "upper_mark_eV": -14.0}, "Pd 4d": {"electrons_per_atom": 9.5, "centre_eV": -2.9, "lower_mark_eV": -3.3, "upper_mark_eV": -2.4}, "Ga 4s": {"electrons_per_atom": 1.4, "centre_eV": -6.0, "lower_mark_eV": -7.2, "upper_mark_eV": -2.8}, "Ga 4p": {"electrons_per_atom": 2.9, "centre_eV": -1.54, "lower_mark_eV": -5.9, "upper_mark_eV": -0.3}}, "states_at_the_fermi_level_per_eV_per_atom": 0.47, "mean_states_per_eV_per_atom_in_ranges_from_the_fermi_level": {"−1.5 to 0 eV": 0.65, "−0.3 to 0 eV": 0.65, "0 to 0.3 eV": 0.61, "0 to 1.5 eV": 0.82}, "shares_at_the_fermi_level_percent": {"Ba 5d": 52, "Ga 4p": 32, "Pd 4d": 5, "Ga 4s": 1, "the rest": 10}, "states_at_the_fermi_level_per_eV_per_atom_of_its_element": {"Ba 5d": 0.49, "Pd 4d": 0.14, "Ga 4s": 0.014, "Ga 4p": 0.45}}, "ground_state": {"method": "r²SCAN", "program": "our DFT code", "energy_above_hull_meV_per_atom": 15, "magnetic_order": "none"}, "notes_on_the_results": {"notes": ["Within 1.5 eV of the Fermi level the density of states, per eV and atom and averaged over about 0.1 eV, is highest (1.22) at +1.30 eV. Within 1.5 eV of the Fermi level it is lowest (0.24) at the lower end of that range."]}, "run_times": {"this_property": ["Our DFT code, r²SCAN single point with density of states, 2 runs (12 atoms, 5×5×5 k-mesh, 810-point k-mesh for the density of states): 63 to 68 s each on 16 vCPUs (AMD EPYC).", "Of these, the runs added for the analysis of the shells (methods run: r²SCAN) used 18 vCPU-minutes.", "Of these, the runs added for the analysis of the Fermi level (methods run: r²SCAN) used 17 vCPU-minutes.", "A calculation may also rest on runs that weren't added for it."]}}